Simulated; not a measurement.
{"property": "ideal shear strength", "host": "InP", "host_structure": "zinc-blende", "load": "shear on (1 1 1) along [1 1 -2]", "guest": "Cd on 1 of 8 In sites", "cell": "In7CdP8", "series": ["The ideal strength of zinc-blende InP in shear on (1 1 1) along [1 1 -2], with a guest on 1 of 8 In sites", "The ideal strength of zinc-blende InP in shear on (1 1 1) along [1 1 -2], by its share of Cd on In sites"], "definition": "The crystal's (1 1 1) planes, whose normal is z, are sheared evenly towards [1 1 -2], which is x, with its atoms and the other five stresses relaxed. The guests form an ordered, neutral superlattice, whether or not so much would dissolve. Its planes of guests can set the peak, so a random solution's strength may be quite different. The ideal strength is the first peak of the true stress against the engineering strain, along a path that keeps the cell's periodicity and the symmetry that the load leaves. It is an upper bound for a crystal with no defects, and real ones usually fail far below it.", "method": "r²SCAN, PBEsol and RPBE each relaxed the crystal and followed its own path, in VASP 6.6.1 (a patched build), in a cell of 16 atoms with 216 k-points and Gaussian smearing of 0.1 eV. All values are from plane waves to 600 eV and the PAW datasets In_d_GW, Cd_GW and P_h. Stresses were corrected for the basis's Pulay stress. An optimiser of ours relaxed whatever the load's symmetry leaves free, until what was left should change the stress by about 1% or 0.02 GPa, though a point, even the peak, can be some 6% high where the crystal is about to give way. The highest point was then nudged, within that symmetry, and relaxed again more tightly. A fall of under 2% or 0.1 GPa isn't counted as a peak. The peak is the highest calculated point, so its strain can be off by half a step, and its stress can be about 2% low. HSE06 is a single point at r²SCAN's peak, on 8 k-points. Its stress is the slope of its energy along that path, with r²SCAN's change to the finer mesh added, so it only estimates its own peak. The runs had no spin, and at the highest stress a start from parallel moments found no lower state. With no load, the cell was also relaxed from a shake, which found nothing over 0.015 eV lower. It was then relaxed with each unlike bond of the guest pulled open by 1 Å, which found nothing over 0.01 eV lower. The pure host's path, on its own usual k-mesh, was tested near its highest stress, and further back if it was unstable there. The test took the phonons by finite displacements (Phonopy), at the 16 wavevectors of a supercell of 32 atoms with 48 k-points, and long waves in every direction from the elastic constants under that stress. It misses instabilities at other wavevectors, and any that has healed by that strain. Wavevectors are in the conventional cell's reciprocal vectors. Gaps are those on the k-mesh. There is no spin–orbit coupling, zero-point motion or temperature.", "known_errors": "Values of this sort haven't been checked against measurements. In a sample of cases, a finer k-mesh with less smearing moved most peaks by under 1%, but several metals' by up to 7%. Where a curve pauses, the mesh can also decide whether that pause counts as the first peak, and so change the value severalfold. Single points in a second code, our DFT code, on the same structures gave most peak stresses within 2%, and all over 1 GPa within 6%. Where PBEsol's peak was estimated in the same way as HSE06's, as a test, it missed that functional's own by 1% at the median, but by over 10% in a few cases. With free carriers the first slope is less certain than the peak. On the finer mesh with less smearing it rose by 6% with B in Si, though it didn't move with Si in AlN.", "doubts": ["Some of these results are doubtful; see the notes after them."], "peak_stress_GPa": {"r2SCAN": 4.4, "PBEsol": 3.71, "RPBE": 4.1, "HSE06": 5.06}, "agreement": "The methods span 1.35 GPa, or 31% of their mean size.", "strain_at_the_peak_percent": {"r2SCAN": 42.0, "PBEsol": 35.0, "RPBE": 42.0}, "how_the_path_ends": {"r2SCAN, PBEsol and RPBE": "The stress passes through a smooth peak."}, "earlier_instability": "Whether a distortion that the path forbids sets in earlier wasn't tested. In r²SCAN, in the pure host, no tested phonon or long wave is clearly unstable at a strain of 31.5%, where the stress is 96% of its highest.", "pure_host_peak_stress_on_the_same_k_points_GPa": {"r2SCAN": 4.76, "PBEsol": 3.98, "RPBE": 4.41}, "change_from_the_pure_host_percent": {"r2SCAN": -7.4, "PBEsol": -6.7, "RPBE": -7.1}, "agreement_on_the_change": "The methods agree on the sign. They span 0.7 percentage points, or 10% of their mean size.", "unstrained_crystal": {"space_group": "F-43m (216)", "conventional_cell_to_which_the_indices_refer_as_a_mean_over_the_supercell": {"r2SCAN": {"a_ang": 5.9}, "PBEsol": {"a_ang": 5.868}, "RPBE": {"a_ang": 6.013}}, "volume_that_the_guest_adds_good_to_about_1_r2SCAN_ang3": -1.4, "structure_r2SCAN": {"cell_ang": [[-2.409, 4.172, 6.812], [-2.409, -4.172, 6.812], [4.817, 0.0, 6.812]], "atoms_ang": ["P 0.000 0.000 2.546", "In 2.388 0.000 3.421", "P 2.417 0.000 5.964", "In -1.194 -2.068 3.421", "P -1.209 -2.093 5.964", "In 1.194 -2.068 6.798", "P 1.207 -2.091 9.365", "In -1.194 2.068 3.421", "P -1.209 2.093 5.964", "In 1.194 2.068 6.798", "P 1.207 2.091 9.365", "In -2.388 0.000 6.798", "P -2.414 0.000 9.365", "In 0.000 0.000 10.219", "P 0.000 0.000 12.779", "Cd 0.000 0.000 0.000"]}}, "path_r2SCAN": {"columns": ["strain_percent", "stress_GPa", "energy_meV_per_atom", "volume_change_percent", "strain_along_z_percent", "the_Cd–P_bond_that_stretches_most_ang", "gap_eV"], "rows": ["0.0 | 0.0 | 0.0 | 0.0 | 0.0 | 2.546 | 0.0", "1.4 | 0.26 | 0.3 | 0.0 | 0.0 | 2.545 | 0.0", "3.5 | 0.65 | 1.8 | 0.0 | 0.0 | 2.545 | 0.0", "7.0 | 1.26 | 7.3 | -0.2 | -0.1 | 2.546 | 0.0", "10.5 | 1.84 | 16.2 | -0.4 | -0.2 | 2.55 | 0.0", "14.0 | 2.36 | 28.3 | -0.7 | -0.4 | 2.557 | 0.0", "17.5 | 2.81 | 43.4 | -1.0 | -0.5 | 2.564 | 0.0", "21.0 | 3.19 | 61.0 | -1.5 | -0.8 | 2.574 | 0.0", "24.5 | 3.51 | 80.8 | -2.1 | -1.1 | 2.585 | 0.0", "28.0 | 3.78 | 102.4 | -2.8 | -1.4 | 2.597 | 0.0", "31.5 | 4.01 | 125.5 | -3.5 | -1.7 | 2.61 | 0.0", "35.0 | 4.18 | 149.6 | -4.3 | -2.1 | 2.625 | 0.0", "38.5 | 4.32 | 174.6 | -5.2 | -2.5 | 2.644 | 0.0", "42.0 | 4.4 | 200.0 | -6.1 | -2.9 | 2.672 | 0.0", "45.5 | 4.36 | 225.0 | -7.2 | -3.2 | 2.702 | 0.0"]}, "path_PBEsol_strain_percent_and_stress_GPa": "0.0 0.0; 1.4 0.25; 3.5 0.62; 7.0 1.2; 10.5 1.74; 14.0 2.24; 17.5 2.64; 21.0 2.98; 24.5 3.26; 28.0 3.47; 31.5 3.62; 35.0 3.71; 38.5 3.71; 42.0 3.54", "path_RPBE_strain_percent_and_stress_GPa": "0.0 0.0; 1.4 0.24; 3.5 0.61; 7.0 1.19; 10.5 1.74; 14.0 2.23; 17.5 2.67; 21.0 3.03; 24.5 3.34; 28.0 3.59; 31.5 3.78; 35.0 3.94; 38.5 4.06; 42.0 4.1; 45.5 4.02", "at_the_highest_stress_r2SCAN": {"space_group": "Cm (8)", "stresses_xx_yy_zz_yz_xz_xy_GPa_tension_positive": [0.01, 0.02, 0.0, 0.0, 4.4, 0.0], "bonds_in_the_cell_with_their_lengths_unstrained_and_here_ang": ["1 Cd–P: 2.55 to 2.67", "1 Cd–P: 2.55 to 2.66", "2 In–P: 2.57 to 2.67", "4 In–P: 2.54 to 2.63", "4 In–P: 2.57 to 2.65", "2 In–P: 2.56 to 2.63", "2 In–P: 2.54 to 2.57", "3 more sets", "4 In–P: 2.57 to 2.55", "2 Cd–P: 2.55 to 2.53", "2 In–P: 2.54 to 2.51"], "structure": {"cell_ang": [[0.673, 4.438, 6.616], [0.673, -4.438, 6.616], [7.238, 0.0, 6.616]], "atoms_ang": ["P 1.163 0.000 2.459", "In 3.563 0.000 3.373", "P 4.710 0.000 5.676", "In 0.317 -2.215 3.387", "P 1.404 -2.225 5.786", "In 3.893 -2.211 6.647", "P 5.103 -2.226 9.002", "In 0.317 2.215 3.387", "P 1.404 2.225 5.786", "In 3.893 2.211 6.647", "P 5.103 2.226 9.002", "In 0.644 0.000 6.654", "P 1.809 0.000 9.054", "In 4.278 0.000 9.944", "P 5.389 0.000 12.326", "Cd -0.070 0.000 0.105"]}}, "gaps_there_on_HSE06's_mesh_eV": {"HSE06": 0.0, "r2SCAN": 0.0}, "notes_on_the_results": {"doubts": ["The peak is far out, so a distortion that the path forbids may well set in much earlier."]}, "run_times": ["r²SCAN relaxation of the crystal, in VASP, 2 runs (2 atoms): 41 to 186 s each on 16 vCPUs (AMD EPYC, Intel Xeon).", "r²SCAN relaxations of the crystal with its guest, in VASP (16 atoms): 1,262 s on 32 vCPUs (AMD EPYC).", "r²SCAN relaxation of the crystal, in VASP (16 atoms): 5,319 s on 32 vCPUs (AMD EPYC).", "r²SCAN relaxations along the path, in VASP, 8 runs (16 atoms): 937 to 5,425 s each on 32 vCPUs (AMD EPYC, Intel Xeon).", "r²SCAN relaxations along the path, in VASP, 7 runs (2 atoms): 278 to 1,731 s each on 16 vCPUs (AMD EPYC, Intel Xeon).", "r²SCAN phonons and stiffness of the unstrained crystal, in VASP (32 atoms): 2,566 s on 32 vCPUs (AMD EPYC).", "r²SCAN phonons and stiffness of the strained crystal, in VASP (32 atoms): 9,819 s on 32 vCPUs (Intel Xeon).", "r²SCAN single point at the peak, and a trial of moments, in VASP (16 atoms): 1,157 s on 32 vCPUs (AMD EPYC).", "HSE06 single point at the peak, in VASP (16 atoms): 2,142 s on 32 vCPUs (Intel Xeon).", "r²SCAN single point at the peak, in VASP (16 atoms): 55 s on 32 vCPUs (Intel Xeon).", "PBEsol relaxation of the crystal, in VASP (16 atoms): 204 s on 32 vCPUs (AMD EPYC).", "PBEsol relaxations along the path, in VASP, 4 runs (16 atoms): 581 to 1,433 s each on 32 vCPUs (AMD EPYC).", "PBEsol relaxation of the crystal, in VASP (2 atoms): 33 s on 16 vCPUs (AMD EPYC).", "PBEsol relaxations along the path, in VASP (2 atoms): 707 s on 16 vCPUs (AMD EPYC).", "RPBE relaxation of the crystal, in VASP (16 atoms): 245 s on 32 vCPUs (AMD EPYC).", "RPBE relaxations along the path, in VASP, 5 runs (16 atoms): 874 to 3,858 s each on 32 vCPUs (AMD EPYC).", "RPBE relaxation of the crystal, in VASP (2 atoms): 25 s on 16 vCPUs (Intel Xeon).", "RPBE relaxations along the path, in VASP (2 atoms): 771 s on 16 vCPUs (AMD EPYC)."]}